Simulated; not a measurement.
{"title": "Ordered monolayers of R–PO(OH)₂ (R = phenyl) on bare θ-TaN(0001), ending in Ta", "method": "Plane-wave PAW DFT in VASP 6.6.1, at 0 K with no vibrations. rev-vdW-DF2 relaxed the structures, and r²SCAN+rVV10, optB88-vdW and BEEF-vdW are single points on those. The three vdW-DFs use VASP's recommended PAW datasets at 500 eV, and r²SCAN+rVV10 harder ones at 600 eV. The single points have real-space projectors, a dipole correction and on a metal a finer mesh of k-points than the relaxations. Smearing is Gaussian, of 0.15 eV on a metal and otherwise 0.03, and energies are extrapolated to none. At each density, rigid molecules with extended chains were packed from random starts, the learned potential PET-MAD-S with D3 relaxed and varied the best of those, and DFT relaxed the lowest few. The free molecule is the lowest of up to four conformers, with its chain extended. A second search on the potential began from the lowest arrangements of the heads and their protons that it had found with ethyl tails. Further searches started with a ring lying flat on the face, and at each density also with an upright molecule beside it. That one was free to leave the face.", "known_errors": "This kind of calculation missed our marks against measured monolayers, each of which was compared at its measured density, or else at the one with the lowest energy per molecule. For 33 layers the change of work function was off by 0.5 to 0.6 eV (69 to 87%, by the functional), mostly too negative, which is about as poor as guessing one value. Only 8 of those were measured from a clean face, and there rev-vdW-DF2 was off by 0.4 eV (56%). The tilts of 22 were off by 23° (109%), mostly too large. The thicknesses of 13 were off by 18%, and the densities of 18 by 19%, both mostly too small. The energies are unchecked. A second, harder search of 55 random layers found a packing over 0.1 eV lower for 3 of them, by up to 0.3 eV (16%). It moved their changes of work function, which depend strongly on the packing, by about 0.14 eV (12%) on average, and by up to 1.6 eV. Finer k-points moved 16 layers' energies by at most 0.02 eV (0.3% on average). The layer is a perfect crystal with at most three molecules in its cell, on a flat face. So small a cell can space the heads unevenly, which overstates a layer's crowding. A real layer has disordered chains, domains and pinholes, and may rebuild the face, as thiolates do on Cu, Ag and Au by binding adatoms. The search started from the stated form of the head, with acidic protons free to move, so another form may be lower. No barrier to forming the layer, or to its falling apart, was calculated. The energies leave out the entropy that a gas loses on binding, and any solvent, so they don't by themselves say which density forms. ", "face": {"name": "bare θ-TaN(0001), ending in Ta", "made": "The slab was cut from the bulk crystal, with 7 atomic layers, and Ta outermost on both sides. The lowest 3 are held at the bulk's places. It keeps the lattice constants of r²SCAN+rVV10, and was relaxed again in each layer's own cell.", "caveat": "θ-TaN has the structure of WC, and isn't the usual hexagonal phase, ε. Barrier films are mostly cubic or amorphous.", "known_error": "The values are for the face as it was prepared, unless a doubt says otherwise."}, "molecule": {"formula": "C₆H₇O₃P", "smiles": "OP(=O)(O)c1ccccc1", "R": "phenyl"}, "equation": "R–PO(OH)₂ → RPO₃H* + ½ H₂", "notation": "* marks what is on the face, and a negative energy is downhill from the clean face and the gas. A tilt is from the face's normal, and the thickness runs from the clean face's highest atom to each molecule's highest, both other than H, and is averaged over the cell's molecules. The change of work function is that of the vacuum level over the face, against that under the slab.", "layers": [{"molecules_per_nm²": 4.48, "area_per_molecule_Å²": 22.3, "molecules_in_the_cell": 2, "k_points": "5×8", "energy_per_area_in_rev-vdW-DF2_eV_per_nm²": -15.9, "work_function_of_the_clean_slab_eV": {"rev-vdW-DF2": 5.27, "r²SCAN+rVV10": 5.24, "optB88-vdW": 5.26, "BEEF-vdW": 5.26}, "tilt_of_each_tail_degrees": [3, 3], "thickness_Å": 7.3, "packings_relaxed_with_the_potential": 236, "DFT's_other_packings_above_it_eV_per_molecule": [0.09], "doubts": ["Some of these results are doubtful; see the notes after them."], "notes_on_the_results": {"doubts": ["Another packing fell 0.35 eV a molecule lower in rev-vdW-DF2, as its P–O bond parted, so this layer may not last."]}}, {"molecules_per_nm²": 3.84, "area_per_molecule_Å²": 26.0, "molecules_in_the_cell": 2, "k_points": "6×6", "energy_per_area_in_rev-vdW-DF2_eV_per_nm²": -14.4, "work_function_of_the_clean_slab_eV": {"rev-vdW-DF2": 5.28, "r²SCAN+rVV10": 5.24, "optB88-vdW": 5.26, "BEEF-vdW": 5.25}, "tilt_of_each_tail_degrees": [78, 64], "thickness_Å": 5.6, "each_molecule's_bonds_to_the_face_Å": ["O–Ta 1.98, O–Ta 2.02, C–Ta 2.10, C–Ta 2.28, C–Ta 2.31, C–Ta 2.35, C–Ta 2.36, C–Ta 2.45, C–Ta 2.52, C–Ta 2.53, C–Ta 2.54, C–Ta 2.89", "none"], "packings_relaxed_with_the_potential": 240, "DFT's_other_packings_above_it_eV_per_molecule": [0.4], "doubts": ["Some of these results are doubtful; see the notes after them."], "notes_on_the_results": {"doubts": ["Not every molecule has a bond to the face, going by distances.", "A ring has leant over, and binds the metal through its own carbons, so its values are unlike an upright layer's, which in BEEF-vdW is often the lower.", "A proton has passed between the cell's heads, which hold 0 and 2 acidic H, so the equation gives only their average form."]}}, {"molecules_per_nm²": 3.36, "area_per_molecule_Å²": 29.7, "molecules_in_the_cell": 2, "k_points": "4×7", "energy_per_area_in_rev-vdW-DF2_eV_per_nm²": -14.3, "work_function_of_the_clean_slab_eV": {"rev-vdW-DF2": 5.28, "r²SCAN+rVV10": 5.24, "optB88-vdW": 5.26, "BEEF-vdW": 5.25}, "tilt_of_each_tail_degrees": [95, 10], "thickness_Å": 5.7, "each_molecule's_bonds_to_the_face_Å": ["C–Ta 2.10, O–Ta 2.10, C–Ta 2.19, C–Ta 2.20, C–Ta 2.31, C–Ta 2.31, C–Ta 2.46, C–Ta 2.48, C–Ta 2.51, C–Ta 2.52, C–Ta 2.56, C–Ta 2.59", "O–Ta 2.06, O–Ta 2.08, O–Ta 2.19"], "packings_relaxed_with_the_potential": 207, "doubts": ["Some of these results are doubtful; see the notes after them."], "notes_on_the_results": {"doubts": ["A ring has leant over, and binds the metal through its own carbons, so its values are unlike an upright layer's, which in BEEF-vdW is often the lower.", "Another packing fell 0.62 eV a molecule lower in rev-vdW-DF2, as an acidic H went to a metal atom, or came free, so this layer may not last.", "A proton has passed between the cell's heads, which hold 0 and 2 acidic H, so the equation gives only their average form."]}}], "between_the_densities": {"molecules_per_nm²_with_the_lowest_energy_per_molecule": {"rev-vdW-DF2": 3.36, "r²SCAN+rVV10": 3.36, "optB88-vdW": 3.36, "BEEF-vdW": 3.36}, "one_density_is_within_0.05_eV_of_the_lowest_in_every_method": true, "note": "An added molecule's energy is a small difference between two layers, which magnifies their errors several times."}, "structure_of_one_layer": {"molecules_per_nm²": 4.48, "cell_Å": [[-7.612, 4.395, 0.0], [-2.537, -4.395, 0.0], [0.0, 0.0, 36.0]], "atoms_Å": ["Ta -2.54 1.47 1.00 held", "N -4.23 -1.47 2.44 held", "Ta -2.54 1.47 3.88 held", "N -4.23 -1.47 5.33", "Ta -2.54 1.46 6.78", "N -4.23 -1.47 8.22", "Ta -2.54 1.46 9.71", "Ta 0.00 0.00 1.00 held", "N -1.69 -2.93 2.44 held", "Ta 0.00 0.00 3.88 held", "N -1.69 -2.93 5.33", "Ta -0.00 0.00 6.78", "N -1.69 -2.93 8.21", "Ta 0.01 0.01 9.66", "Ta -2.54 -1.47 1.00 held", "N -1.69 0.00 2.44 held", "Ta -2.54 -1.47 3.88 held", "N -1.69 -0.00 5.33", "Ta -2.54 -1.46 6.79", "N -1.69 -0.00 8.21", "Ta -2.54 -1.48 9.72", "Ta -5.08 2.93 1.00 held", "N -6.77 0.00 2.44 held", "Ta -5.08 2.93 3.88 held", "N -6.77 0.00 5.33", "Ta -5.07 2.93 6.78", "N -6.76 0.00 8.21", "Ta -5.07 2.94 9.67", "Ta -7.61 1.47 1.00 held", "N -6.77 2.93 2.44 held", "Ta -7.61 1.47 3.88 held", "N -6.77 2.93 5.33", "Ta -7.61 1.47 6.79", "N -6.77 2.93 8.20", "Ta -7.60 1.49 9.74", "Ta -5.08 0.00 1.00 held", "N -4.23 1.47 2.44 held", "Ta -5.08 0.00 3.88 held", "N -4.23 1.46 5.33", "Ta -5.07 -0.00 6.78", "N -4.23 1.46 8.21", "Ta -5.10 -0.00 9.71", "O -10.16 -2.62 11.88", "P -11.10 -1.53 12.37", "O -12.55 -1.53 11.88", "O -10.40 -0.08 11.97", "C -11.07 -1.52 14.16", "C -9.89 -1.13 14.82", "C -9.84 -1.17 16.22", "C -10.95 -1.59 16.95", "C -12.13 -1.97 16.29", "C -12.19 -1.93 14.90", "H -11.04 0.68 12.12", "H -9.02 -0.79 14.25", "H -8.92 -0.86 16.73", "H -10.91 -1.61 18.04", "H -13.00 -2.30 16.86", "H -13.11 -2.22 14.38", "O -5.26 -0.14 11.90", "P -5.76 -1.50 12.37", "O -5.07 -2.79 11.88", "O -7.37 -1.60 11.97", "C -5.79 -1.53 14.16", "C -6.03 -0.35 14.87", "C -6.10 -0.39 16.27", "C -5.93 -1.60 16.95", "C -5.70 -2.78 16.23", "C -5.63 -2.75 14.84", "H -7.75 -2.50 12.15", "H -6.17 0.59 14.34", "H -6.28 0.54 16.82", "H -5.98 -1.62 18.04", "H -5.58 -3.73 16.76", "H -5.47 -3.67 14.28"]}, "run_times": ["rev-vdW-DF2 relaxation of a molecule in VASP, with the learned potential PET-MAD-S choosing the steps, 2 runs (17 atoms): 363 to 450 s each on 32 vCPUs (AMD EPYC, Intel Xeon).", "single points of a molecule in VASP, in rev-vdW-DF2, optB88-vdW, BEEF-vdW (17 atoms): 207 s on 32 vCPUs (Intel Xeon).", "single points of a molecule in VASP, in r²SCAN+rVV10 (17 atoms): 248 s on 32 vCPUs (AMD EPYC).", "rev-vdW-DF2 relaxation of a molecule in VASP, with the learned potential PET-MAD-S choosing the steps (2 atoms): 160 s on 8 vCPUs (AMD EPYC).", "single points of a molecule in VASP, in rev-vdW-DF2, optB88-vdW, BEEF-vdW (2 atoms): 206 s on 8 vCPUs (AMD EPYC).", "single points of a molecule in VASP, in r²SCAN+rVV10 (2 atoms): 183 s on 8 vCPUs (AMD EPYC).", "search over packings with the learned potential PET-MAD-S and D3, 17 runs (66 to 88 atoms): 285 to 750 s each on 32 vCPUs (AMD EPYC, Intel Xeon).", "rev-vdW-DF2 relaxation in VASP, with the learned potential PET-MAD-S choosing the steps, 10 runs (56 to 88 atoms): 1,427 to 5,069 s each on 32 vCPUs (AMD EPYC, Intel Xeon).", "rev-vdW-DF2 relaxation in VASP, with the learned potential PET-MAD-S choosing the steps, 12 runs (28 to 49 atoms): 1,044 to 4,213 s each on 16 vCPUs (AMD EPYC).", "single points in VASP, in rev-vdW-DF2, optB88-vdW, BEEF-vdW, 5 runs (56 to 88 atoms): 2,283 to 4,729 s each on 32 vCPUs (AMD EPYC, Intel Xeon).", "single points in VASP, in rev-vdW-DF2, optB88-vdW, BEEF-vdW, 3 runs (42 to 49 atoms): 2,675 to 8,924 s each on 16 vCPUs (AMD EPYC, Intel Xeon).", "single points in VASP, in r²SCAN+rVV10, 6 runs (42 to 88 atoms): 3,176 to 7,629 s each on 32 vCPUs (AMD EPYC, Intel Xeon).", "single points in VASP, in rev-vdW-DF2, with spin, 3 runs (74 to 88 atoms): 986 to 1,588 s each on 32 vCPUs (AMD EPYC).", "search over packings with the learned potential PET-MAD-S and D3, 7 runs (40 to 44 atoms): 158 to 378 s each on 16 vCPUs (AMD EPYC, Intel Xeon)."]}